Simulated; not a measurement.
{"material": "P6₃/mmc Ti₂AlN(0001) on C2/m MgV₂O₆(10-1)", "family": "metals on semiconductors and insulators", "design": {"substrate": "MgV2O6", "film": "Ti2AlN", "fit": 1}, "method": "One abrupt interface between two stoichiometric slabs in vacuum, at 0 K, with the film strained to the substrate. Indices are on the axes of each space group's standard setting. Each crystal was relaxed beforehand in r²SCAN+rVV10 in VASP. The learned potential PET-MAD ranked its faces and endings, and with D3 chose the arrangement, and but for magnetic metals and some other magnets set the film's thinning and inner displacements and each slab's far face, which DFT holds as they are. r²SCAN+rVV10 in our DFT code (PAW, 480 eV, dipole correction) relaxed up to 6 Å on each side of the interface, and the same atoms of each slab alone, for up to three pairs of endings. The values are those of the pair with the highest work of separation less the cost of its two cuts, which is the potential's less what the bare slabs gain in DFT. Band edges are those of the unstrained bulk crystals in HSE06, plus any spin–orbit shift from r²SCAN in VASP, lined up by the atoms' potentials in each slab's middle, and followed to the interface along any field there.", "check_against_measurements": {"summary": "The barriers were compared with published measurements on 249 pairs, whatever face was measured and with a pair's two barriers related by its measured gap, and were 0.45 eV off for electrons and 0.53 for holes (root mean square), with the largest misses on wide gaps. Their differences between two substrates under one metal beat predicting none, though for electrons only narrowly without the gaps of over 5 eV, but those between two metals on one substrate didn't: they were 0.44 eV off against 0.38, though 70% of those measured at 0.2 eV or more had the right sign. The works were compared with those of 62 pairs, mostly from liquid drops on ceramics or glass and then raised by 28% (the median by which the solid metals' calculated surface energies exceed their liquids' measured surface tensions), and were 0.76 J/m² too high on average, most of all on nitrides, SiC and diamond, and their differences were worse than predicting none (1.04 against 0.54 J/m²). The dipole is unchecked. Where two metals' barriers were calculated to differ by 0.65 eV or more, the measured difference was typically a third of that, so a ranking of metals is the calculation's, and may not hold in real contacts. The 25 electron barriers that were calculated at 0.6 eV or less, with 1.5 eV or more for holes, were 0.5 eV too low on average. About a fifth of the library was added after this comparison: most of its magnets, ordered alloys and semimetals, every crystal of over 24 atoms, and those with Pr, Nd or a noble gas. Eleven electron barriers with those metals, seven of them Cr's, were then 0.77 eV off, or 0.43 without Cr on BN, which was 2.2 eV too low. Three more were stopped unfinished.", "properties": {"electron barrier": {"bar": "missed, with an error in a change of substrate of 0.63 eV, against a bar of 0.40 and 1.31 for predicting no change", "least_change_taken_as_resolved": "0.65 eV"}, "hole barrier": {"bar": "missed, with an error in a change of substrate of 0.80 eV, against a bar of 0.40 and 1.71 for predicting no change", "least_change_taken_as_resolved": "0.8 eV"}}, "failed": {"a barrier's change between two metals on one substrate": "an error of 0.44 eV, against a bar of 0.40 and 0.38 for predicting no change", "work of separation": "an error in a change of 1.04 J/m², against a bar of 0.45 and 0.54 for predicting no change"}}, "known_limit": "Against measurements of liquid metals on crystals with a gap, this method's works of separation did worse than predicting no change. They are those of ideal, clean faces, and can be many times the measured ones, above all on diamond, SiC and nitrides. Our DFT code often warns that a k-mesh, which is shifted off Γ, lacks the crystal's symmetry. For 107 bulk crystals with that warning, the HSE06 gaps were within 0.1 eV of VASP's. Its effect on the slabs is untested.", "warnings": ["Nothing tests how far the two crystals would react in time, or whether this interface could be grown. Other faces, endings or oxygen contents can give very different values."], "caution": "Some of these results are doubtful; see the notes after them.", "substrate": {"formula": "MgV2O6", "space_group": "C2/m", "lattice_lengths_A": [9.242, 3.469, 6.634], "face": "(10-1)", "cells_in_the_ending": 1, "outer_planes_before_relaxing": "O, O at 0.4 Å, MgVO at 1.0 Å, VO at 1.4 Å", "on_the_relaxed_bare_face": "each element's outermost atom lies at a depth of 0.0 Å for O, 0.7 Å for V and 1.1 Å for Mg", "hse06_gap_eV": 3.98, "r2scan_rvv10_gap_without_spin_orbit_coupling_eV": 2.85, "spin_orbit_coupling_included": false, "bare_ionisation_energy_eV": 8.59, "bare_electron_affinity_eV": 4.61}, "film": {"formula": "Ti2AlN", "space_group": "P6_3/mmc", "lattice_lengths_A": [2.975, 2.975, 13.605], "face": "(0001)", "cells_in_the_ending": 1, "outer_planes_before_relaxing": "Ti, N at 1.2 Å, Ti at 2.3 Å", "on_the_relaxed_bare_face": "each element's outermost atom lies at a depth of 0.0 Å for Ti, 1.1 Å for N and 4.5 Å for Al", "note": "The lattice lengths are the unstrained crystal's, and the bare levels the strained film's.", "bare_work_function_eV": 4.89}, "fit": "12 cells of Ti₂AlN(0001) on 3 of MgV₂O₆(10-1), with [1-210] along [101], in 93.2 Å² and 258 atoms; the film is strained by +1.0% and +0.4% in the plane and −0.3% along its normal", "values": {"electron_barrier_eV": 0.48, "hole_barrier_eV": 3.5, "work_of_separation_J_per_m2": 4.29, "shortest_distance_across_A": 1.97, "interface_dipole_eV": -0.2}, "standard_errors": {"electron_barrier_eV": 0.2, "hole_barrier_eV": 0.2, "interface_dipole_eV": 0.2}, "definitions": {"electron_barrier_eV": "The substrate's conduction edge less the Fermi level.", "hole_barrier_eV": "The Fermi level less the substrate's valence edge.", "work_of_separation_J_per_m2": "The energy to part the interface into two relaxed slabs, with the film still strained.", "shortest_distance_across_A": "The shortest distance between an atom of the substrate and one of the film.", "interface_dipole_eV": "How far joining raises the film's levels against the substrate's, from where a common vacuum level puts them.", "standard_errors": "Rough allowances for tied endings, a field in a slab, charge in r²SCAN's bands or a semimetal's gap on the k-mesh. They aren't statistical, and leave out the method's own error."}, "search": ["the learned potential PET-MAD, with D3's dispersion, relaxed 32 placings of 2 pairs of endings, and has a work of separation of 4.86 J/m² for this one", "MgV₂O₆ ends, before relaxing and in one cell of its face, in O, O at 0.4 Å, MgVO at 1.0 Å, VO at 1.4 Å", "Ti₂AlN ends, before relaxing and in one cell of its face, in Ti, N at 1.2 Å, Ti at 2.3 Å"], "other_endings": [], "bonding": "shortest distance across 1.97 Å (Ti–O, the film's atom first); contacts within 1.17 times their covalent radii and 0.7 Å of both atoms' shortest: Ti–O 30.0 per nm² at 1.97–2.20 Å, Ti–V 4.3 per nm² at 2.44–2.81 Å, Ti–Mg 1.1 per nm² at 2.70 Å", "structure": {"cell_A": [[0.0, 8.96, 0.0], [-10.406, 0.0, 0.0], [0.0, 0.0, 44.8]], "symbols": "O O O V Mg V O O O O O O V Mg V O O O O O O V Mg V O O O O O O V Mg V O O O O O O V Mg V O O O O O O V Mg V O O O O O O V Mg V O O O O O O V Mg V O O O O O O V Mg V O O O O O O V Mg V O O O O O O V Mg V O O O O O O V Mg V O O O O O O V Mg V O O O O O O V Mg V O O O O O O V Mg V O O O O O O V Mg V O O O O O O V Mg V O O O O O O V Mg V O O O Al Ti N Ti Al Ti N Ti Al Ti N Ti Al Ti N Ti Al Ti N Ti Al Ti N Ti Al Ti N Ti Al Ti N Ti Al Ti N Ti Al Ti N Ti Al Ti N Ti Al Ti N Ti Al Ti N Ti Al Ti N Ti Al Ti N Ti Al Ti N Ti Al Ti N Ti Al Ti N Ti Al Ti N Ti Al Ti N Ti Al Ti N Ti Al Ti N Ti Al Ti N Ti Al Ti N Ti", "substrate_atoms": 162, "positions_from_the_learned_potential_A": [[-3.47, 6.07, 7.17], [-5.2, 4.07, 7.31], [-6.94, 8.69, 7.83], [-6.94, 4.0, 7.89], [-5.2, 1.04, 8.25], [-6.94, 7.11, 8.43], [-6.93, 2.28, 8.09], [-5.2, 6.94, 9.04], [-6.94, 4.63, 9.41], [-5.2, 0.6, 10.19], [-6.94, 7.43, 10.56], [-5.2, 3.07, 11.13], [-5.2, 7.24, 11.13], [-6.94, 4.36, 11.38], [-5.2, 1.48, 11.61], [-5.2, 5.65, 11.62], [-3.47, 1.28, 12.17], [-5.2, 8.16, 12.53], [-3.47, 3.92, 13.34], [-5.2, 1.83, 13.7], [-6.94, 6.44, 14.23], [-6.94, 1.66, 14.27], [-5.2, 7.73, 14.5], [-6.94, 4.85, 14.74], [-6.94, 0.06, 14.78], [-5.2, 4.68, 15.31], [-6.94, 2.59, 15.67], [-5.2, 7.31, 16.47], [-6.94, 5.23, 16.83], [-5.2, 0.88, 17.36], [-5.2, 5.06, 17.4], [-6.94, 2.17, 17.64], [-5.2, 8.24, 17.87], [-5.2, 3.46, 17.91], [-3.47, 8.07, 18.44], [-5.2, 5.99, 18.8], [-3.47, 1.75, 19.61], [-5.2, 8.59, 19.98], [-6.89, 4.21, 20.63], [-6.94, 8.35, 20.46], [-5.21, 5.51, 20.79], [-6.92, 2.58, 21.04], [-6.92, 6.8, 21.09], [-5.18, 2.55, 21.75], [-6.96, 0.41, 21.81], [-5.18, 5.19, 22.98], [-6.96, 2.62, 23.19], [-5.13, 8.45, 24.23], [-5.22, 3.51, 23.55], [-6.77, 0.47, 23.7], [-4.68, 6.65, 24.2], [-3.94, 1.52, 25.35], [-4.11, 4.56, 25.26], [-6.39, 3.16, 25.34], [-10.4, 6.07, 7.17], [-1.73, 4.07, 7.31], [-3.47, 8.69, 7.83], [-3.47, 4.0, 7.89], [-1.74, 1.04, 8.25], [-3.47, 7.11, 8.43], [-3.46, 2.28, 8.09], [-1.73, 6.94, 9.04], [-3.47, 4.63, 9.41], [-1.73, 0.6, 10.19], [-3.47, 7.43, 10.56], [-1.74, 3.07, 11.13], [-1.74, 7.24, 11.13], [-3.47, 4.36, 11.38], [-1.73, 1.48, 11.61], [-1.73, 5.65, 11.62], [-0.0, 1.28, 12.17], [-1.73, 8.16, 12.53], [-0.0, 3.92, 13.34], [-1.73, 1.83, 13.7], [-3.47, 6.44, 14.23], [-3.47, 1.66, 14.27], [-1.73, 7.73, 14.5], [-3.47, 4.85, 14.74], [-3.47, 0.06, 14.78], [-1.73, 4.68, 15.31], [-3.47, 2.59, 15.67], [-1.73, 7.31, 16.47], [-3.47, 5.23, 16.83], [-1.73, 0.88, 17.36], [-1.73, 5.06, 17.4], [-3.47, 2.17, 17.64], [-1.73, 8.24, 17.87], [-1.73, 3.46, 17.91], [-0.0, 8.07, 18.44], [-1.73, 5.99, 18.8], [-0.0, 1.75, 19.61], [-1.72, 8.58, 19.99], [-3.52, 4.23, 20.6], [-3.47, 8.39, 20.49], [-1.77, 5.47, 20.67], [-3.48, 2.6, 21.03], [-3.48, 6.83, 21.08], [-1.74, 2.55, 21.6], [-3.43, 0.45, 21.87], [-1.75, 5.05, 22.63], [-3.44, 2.86, 23.32], [-2.84, 7.31, 24.15], [-1.72, 3.43, 23.48], [-3.3, 0.41, 23.77], [-1.5, 6.11, 24.01], [-1.29, 0.21, 25.16], [-10.29, 6.82, 24.3], [-1.43, 3.01, 25.31], [-6.93, 6.07, 7.17], [-8.67, 4.07, 7.31], [-10.4, 8.69, 7.83], [-0.0, 4.0, 7.89], [-8.67, 1.04, 8.25], [-10.4, 7.11, 8.43], [-10.4, 2.28, 8.09], [-8.67, 6.94, 9.04], [-0.0, 4.63, 9.41], [-8.67, 0.6, 10.19], [-0.0, 7.43, 10.56], [-8.67, 3.07, 11.13], [-8.67, 7.24, 11.13], [-0.01, 4.36, 11.38], [-8.67, 1.48, 11.61], [-8.67, 5.65, 11.62], [-6.94, 1.28, 12.17], [-8.67, 8.16, 12.53], [-6.94, 3.92, 13.34], [-8.67, 1.83, 13.7], [-10.41, 6.44, 14.23], [-10.41, 1.66, 14.27], [-8.67, 7.73, 14.5], [-10.41, 4.85, 14.74], [-10.41, 0.06, 14.78], [-8.67, 4.68, 15.31], [-10.41, 2.59, 15.67], [-8.67, 7.31, 16.47], [-10.41, 5.23, 16.83], [-8.67, 0.88, 17.36], [-8.67, 5.06, 17.4], [-10.41, 2.17, 17.64], [-8.67, 8.24, 17.87], [-8.67, 3.46, 17.91], [-6.94, 8.07, 18.44], [-8.67, 5.99, 18.8], [-6.94, 1.75, 19.61], [-8.69, 8.56, 19.98], [-10.39, 4.24, 20.53], [-0.0, 8.36, 20.52], [-8.64, 5.49, 20.72], [-0.01, 2.63, 21.0], [-10.4, 6.79, 21.09], [-8.68, 2.52, 21.61], [-0.0, 0.36, 21.95], [-8.53, 5.09, 22.73], [-10.4, 2.89, 23.21], [-8.13, 8.1, 24.31], [-8.66, 3.44, 23.36], [-10.0, 0.04, 23.8], [-8.38, 6.29, 24.22], [-9.12, 1.52, 25.2], [-6.58, 6.09, 25.16], [-9.04, 4.45, 25.13], [-9.18, 4.56, 37.63], [-7.46, 4.56, 35.4], [-8.33, 6.06, 34.24], [-9.2, 4.57, 33.09], [-7.46, 4.57, 30.88], [-9.2, 4.58, 28.65], [-8.33, 6.07, 27.54], [-7.4, 4.56, 26.4], [-3.98, 4.56, 37.63], [-2.25, 4.56, 35.4], [-3.12, 6.06, 34.24], [-3.99, 4.57, 33.09], [-2.26, 4.57, 30.88], [-3.96, 4.56, 28.69], [-3.12, 6.06, 27.5], [-2.23, 4.63, 26.18], [-6.58, 3.07, 37.63], [-4.86, 3.07, 35.4], [-5.73, 4.57, 34.24], [-6.59, 3.07, 33.09], [-4.86, 3.07, 30.88], [-6.59, 3.06, 28.72], [-5.72, 4.53, 27.63], [-4.79, 3.04, 26.45], [-9.18, 1.57, 37.63], [-7.46, 1.58, 35.4], [-8.33, 3.07, 34.24], [-9.2, 1.58, 33.09], [-7.46, 1.58, 30.88], [-9.18, 1.6, 28.7], [-8.3, 3.09, 27.56], [-7.44, 1.64, 26.43], [-1.37, 3.07, 37.63], [-10.06, 3.07, 35.4], [-0.52, 4.57, 34.24], [-1.39, 3.07, 33.09], [-10.06, 3.07, 30.88], [-1.38, 3.1, 28.67], [-0.51, 4.59, 27.47], [-10.01, 3.05, 26.36], [-3.98, 1.57, 37.63], [-2.25, 1.58, 35.4], [-3.12, 3.07, 34.24], [-3.99, 1.58, 33.09], [-2.26, 1.58, 30.88], [-3.99, 1.55, 28.7], [-3.09, 3.07, 27.57], [-2.25, 1.56, 26.44], [-6.58, 0.08, 37.63], [-4.86, 0.08, 35.4], [-5.73, 1.58, 34.24], [-6.59, 0.09, 33.09], [-4.86, 0.09, 30.88], [-6.61, 0.07, 28.67], [-5.71, 1.55, 27.57], [-4.93, 0.04, 26.27], [-9.18, 7.55, 37.63], [-7.46, 7.55, 35.4], [-8.33, 0.09, 34.24], [-9.2, 7.55, 33.09], [-7.46, 7.55, 30.88], [-9.21, 7.55, 28.65], [-8.34, 0.11, 27.55], [-7.5, 7.58, 26.34], [-1.37, 0.08, 37.63], [-10.06, 0.08, 35.4], [-0.52, 1.58, 34.24], [-1.39, 0.09, 33.09], [-10.06, 0.09, 30.88], [-1.4, 0.07, 28.68], [-0.51, 1.61, 27.59], [-10.1, 0.2, 26.5], [-3.98, 7.55, 37.63], [-2.25, 7.55, 35.4], [-3.12, 0.09, 34.24], [-3.99, 7.55, 33.09], [-2.26, 7.55, 30.88], [-3.99, 7.55, 28.66], [-3.15, 0.06, 27.53], [-2.32, 7.57, 26.25], [-6.58, 6.05, 37.63], [-4.86, 6.06, 35.4], [-5.73, 7.55, 34.24], [-6.59, 6.06, 33.09], [-4.86, 6.06, 30.88], [-6.61, 6.06, 28.7], [-5.76, 7.55, 27.55], [-4.9, 6.0, 26.48], [-1.37, 6.05, 37.63], [-10.06, 6.06, 35.4], [-0.52, 7.55, 34.24], [-1.39, 6.06, 33.09], [-10.06, 6.06, 30.88], [-1.38, 6.07, 28.6], [-0.56, 7.56, 27.45], [-10.05, 6.07, 26.24]], "relaxed_positions_A": [[-3.47, 6.07, 7.17], [-5.2, 4.07, 7.31], [-6.94, 8.69, 7.83], [-6.94, 4.0, 7.89], [-5.2, 1.04, 8.25], [-6.94, 7.11, 8.43], [-6.93, 2.28, 8.09], [-5.2, 6.94, 9.04], [-6.94, 4.63, 9.41], [-5.2, 0.6, 10.19], [-6.94, 7.43, 10.56], [-5.2, 3.07, 11.13], [-5.2, 7.24, 11.13], [-6.94, 4.36, 11.38], [-5.2, 1.48, 11.61], [-5.2, 5.65, 11.62], [-3.47, 1.28, 12.17], [-5.2, 8.16, 12.53], [-3.47, 3.92, 13.34], [-5.2, 1.83, 13.7], [-6.94, 6.44, 14.23], [-6.94, 1.66, 14.27], [-5.2, 7.73, 14.5], [-6.94, 4.85, 14.74], [-6.94, 0.06, 14.78], [-5.2, 4.68, 15.31], [-6.94, 2.59, 15.67], [-5.2, 7.31, 16.47], [-6.94, 5.23, 16.83], [-5.2, 0.88, 17.36], [-5.2, 5.06, 17.4], [-6.94, 2.17, 17.64], [-5.2, 8.24, 17.87], [-5.2, 3.46, 17.91], [-3.47, 8.07, 18.44], [-5.2, 5.99, 18.8], [-3.47, 1.75, 19.61], [-5.2, 8.6, 19.96], [-6.9, 4.23, 20.6], [-6.94, 8.39, 20.48], [-5.22, 5.5, 20.81], [-6.92, 2.59, 21.05], [-6.93, 6.83, 21.08], [-5.17, 2.63, 21.72], [-6.94, 0.44, 21.84], [-5.23, 5.24, 22.95], [-6.99, 2.6, 23.21], [-5.12, 8.44, 24.3], [-5.26, 3.5, 23.56], [-6.75, 0.47, 23.74], [-4.73, 6.59, 24.15], [-3.95, 1.6, 25.33], [-4.12, 4.73, 25.26], [-6.39, 3.28, 25.31], [-10.4, 6.07, 7.17], [-1.73, 4.07, 7.31], [-3.47, 8.69, 7.83], [-3.47, 4.0, 7.89], [-1.74, 1.04, 8.25], [-3.47, 7.11, 8.43], [-3.46, 2.28, 8.09], [-1.73, 6.94, 9.04], [-3.47, 4.63, 9.41], [-1.73, 0.6, 10.19], [-3.47, 7.43, 10.56], [-1.74, 3.07, 11.13], [-1.74, 7.24, 11.13], [-3.47, 4.36, 11.38], [-1.73, 1.48, 11.61], [-1.73, 5.65, 11.62], [0.0, 1.28, 12.17], [-1.73, 8.16, 12.53], [0.0, 3.92, 13.34], [-1.73, 1.83, 13.7], [-3.47, 6.44, 14.23], [-3.47, 1.66, 14.27], [-1.73, 7.73, 14.5], [-3.47, 4.85, 14.74], [-3.47, 0.06, 14.78], [-1.73, 4.68, 15.31], [-3.47, 2.59, 15.67], [-1.73, 7.31, 16.47], [-3.47, 5.23, 16.83], [-1.73, 0.88, 17.36], [-1.73, 5.06, 17.4], [-3.47, 2.17, 17.64], [-1.73, 8.24, 17.87], [-1.73, 3.46, 17.91], [0.0, 8.07, 18.44], [-1.73, 5.99, 18.8], [0.0, 1.75, 19.61], [-1.73, 8.59, 19.98], [-3.49, 4.28, 20.56], [-3.47, 8.44, 20.53], [-1.76, 5.5, 20.69], [-3.48, 2.64, 21.02], [-3.49, 6.88, 21.12], [-1.75, 2.59, 21.64], [-3.43, 0.51, 21.91], [-1.7, 5.14, 22.66], [-3.46, 3.02, 23.36], [-2.89, 7.31, 24.26], [-1.72, 3.52, 23.47], [-3.31, 0.35, 23.83], [-1.48, 6.17, 24.08], [-1.29, 0.26, 25.16], [-10.25, 6.89, 24.31], [-1.45, 3.09, 25.31], [-6.93, 6.07, 7.17], [-8.67, 4.07, 7.31], [-10.4, 8.69, 7.83], [-0.0, 4.0, 7.89], [-8.67, 1.04, 8.25], [-10.4, 7.11, 8.43], [-10.4, 2.28, 8.09], [-8.67, 6.94, 9.04], [-0.0, 4.63, 9.41], [-8.67, 0.6, 10.19], [-0.0, 7.43, 10.56], [-8.67, 3.07, 11.13], [-8.67, 7.24, 11.13], [-0.01, 4.36, 11.38], [-8.67, 1.48, 11.61], [-8.67, 5.65, 11.62], [-6.94, 1.28, 12.17], [-8.67, 8.16, 12.53], [-6.94, 3.92, 13.34], [-8.67, 1.83, 13.7], [-10.41, 6.44, 14.23], [-10.41, 1.66, 14.27], [-8.67, 7.73, 14.5], [-10.41, 4.85, 14.74], [-10.41, 0.06, 14.78], [-8.67, 4.68, 15.31], [-10.41, 2.59, 15.67], [-8.67, 7.31, 16.47], [-10.41, 5.23, 16.83], [-8.67, 0.88, 17.36], [-8.67, 5.06, 17.4], [-10.41, 2.17, 17.64], [-8.67, 8.24, 17.87], [-8.67, 3.46, 17.91], [-6.94, 8.07, 18.44], [-8.67, 5.99, 18.8], [-6.94, 1.75, 19.61], [-8.68, 8.59, 19.96], [-10.4, 4.27, 20.52], [0.0, 8.4, 20.53], [-8.62, 5.48, 20.73], [-0.02, 2.65, 21.0], [-10.39, 6.83, 21.08], [-8.69, 2.58, 21.6], [0.02, 0.41, 21.96], [-8.48, 5.13, 22.75], [-10.4, 2.97, 23.24], [-8.15, 8.16, 24.43], [-8.67, 3.46, 23.38], [-9.99, 0.04, 23.8], [-8.33, 6.26, 24.22], [-9.14, 1.6, 25.23], [-6.51, 6.21, 25.14], [-9.09, 4.53, 25.14], [-9.18, 4.65, 37.68], [-7.46, 4.65, 35.45], [-8.33, 6.14, 34.29], [-9.2, 4.65, 33.14], [-7.46, 4.65, 30.93], [-9.19, 4.67, 28.68], [-8.33, 6.17, 27.55], [-7.41, 4.68, 26.35], [-3.98, 4.65, 37.68], [-2.25, 4.65, 35.45], [-3.12, 6.14, 34.29], [-3.99, 4.65, 33.14], [-2.26, 4.65, 30.93], [-3.96, 4.64, 28.74], [-3.13, 6.13, 27.52], [-2.24, 4.68, 26.23], [-6.58, 3.15, 37.68], [-4.86, 3.15, 35.45], [-5.73, 4.65, 34.29], [-6.59, 3.16, 33.14], [-4.86, 3.16, 30.93], [-6.59, 3.16, 28.73], [-5.73, 4.63, 27.64], [-4.78, 3.16, 26.44], [-9.18, 1.66, 37.68], [-7.46, 1.66, 35.45], [-8.33, 3.16, 34.29], [-9.2, 1.66, 33.14], [-7.46, 1.66, 30.93], [-9.18, 1.68, 28.73], [-8.31, 3.18, 27.55], [-7.45, 1.73, 26.44], [-1.38, 3.15, 37.68], [-10.06, 3.15, 35.45], [-0.52, 4.65, 34.29], [-1.39, 3.16, 33.14], [-10.06, 3.16, 30.93], [-1.38, 3.17, 28.69], [-0.52, 4.67, 27.5], [-10.02, 3.16, 26.36], [-3.98, 1.66, 37.68], [-2.25, 1.66, 35.45], [-3.12, 3.16, 34.29], [-3.99, 1.66, 33.14], [-2.26, 1.66, 30.93], [-4.0, 1.63, 28.72], [-3.09, 3.16, 27.58], [-2.26, 1.63, 26.44], [-6.58, 0.17, 37.68], [-4.86, 0.17, 35.45], [-5.73, 1.66, 34.29], [-6.59, 0.17, 33.14], [-4.86, 0.17, 30.93], [-6.6, 0.17, 28.71], [-5.7, 1.66, 27.57], [-4.92, 0.17, 26.31], [-9.18, 7.63, 37.68], [-7.46, 7.63, 35.45], [-8.33, 0.17, 34.29], [-9.2, 7.64, 33.14], [-7.46, 7.64, 30.93], [-9.2, 7.64, 28.68], [-8.32, 0.2, 27.55], [-7.48, 7.69, 26.34], [-1.38, 0.17, 37.68], [-10.06, 0.17, 35.45], [-0.52, 1.66, 34.29], [-1.39, 0.17, 33.14], [-10.06, 0.17, 30.93], [-1.39, 0.14, 28.71], [-0.51, 1.69, 27.59], [-10.1, 0.29, 26.49], [-3.98, 7.63, 37.68], [-2.25, 7.63, 35.45], [-3.12, 0.17, 34.29], [-3.99, 7.64, 33.14], [-2.26, 7.64, 30.93], [-3.99, 7.63, 28.7], [-3.15, 0.14, 27.54], [-2.29, 7.64, 26.33], [-6.58, 6.14, 37.68], [-4.86, 6.14, 35.45], [-5.73, 7.64, 34.29], [-6.59, 6.14, 33.14], [-4.86, 6.14, 30.93], [-6.61, 6.16, 28.74], [-5.77, 7.65, 27.55], [-4.93, 6.08, 26.52], [-1.38, 6.14, 37.68], [-10.06, 6.14, 35.45], [-0.52, 7.64, 34.29], [-1.39, 6.14, 33.14], [-10.06, 6.14, 30.93], [-1.38, 6.15, 28.65], [-0.55, 7.63, 27.47], [-10.06, 6.11, 26.29]], "largest_force_eV_per_A": 0.108}, "notes_on_the_results": {"warnings": ["The Fermi level has reached r²SCAN's own conduction band, whose carriers hold it back, so the barriers are less sure. The edges are read just behind the relaxed atoms.", "The joined cell has rearranged, moving an atom of O in MgV₂O₆ by 1.7 Å, and another search could end elsewhere.", "The crystals have begun to react or mix, and the values include that. These atoms have lost at least half of their shortest bonds to their own crystal, and are bonded to the other: 4 O of MgV₂O₆ (from V to Ti)."]}, "run_times": ["structure search with the learned potential PET-MAD and D3 (258 atoms): 1,237 s on 16 vCPUs (AMD EPYC).", "r²SCAN+rVV10 potentials and edges of a bulk crystal in our DFT code (9 atoms): 6 s on 16 vCPUs (AMD EPYC).", "HSE06 band edges of a bulk crystal in our DFT code (9 atoms): 11 s on 16 vCPUs (Intel Xeon).", "r²SCAN+rVV10 relaxation of a slab in our DFT code, 3 runs (96 to 258 atoms): 35 to 1,440 s each on 16 vCPUs (AMD EPYC).", "r²SCAN+rVV10 single point of a slab in our DFT code (258 atoms): 381 s on 60 vCPUs (AMD EPYC).", "r²SCAN+rVV10 single point of a slab in our DFT code, 2 runs (96 to 162 atoms): 47 to 234 s each on 16 vCPUs (AMD EPYC)."]}